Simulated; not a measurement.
{"property": "nucleation of a metal on a surface: a small cluster, flat against heaped", "metal": "Pd", "atoms": 4, "substrate": "bare tetragonal W₂N(001), of the β-Mo₂N type", "series": ["Pd clusters on bare tetragonal W₂N(001), of the β-Mo₂N type, by the number of atoms", "Clusters of 4 atoms on bare tetragonal W₂N(001), of the β-Mo₂N type, by the metal", "Clusters of 4 Pd atoms, by the substrate"], "slab": "The slab was cut from the bulk crystal, with 4 atomic layers. The lowest 2 are held at the bulk's places. Its cell has 96 atoms. This ordered crystal is a model of the cubic phase, whose N atoms are disordered. So a structure in which the slab's atoms have moved far can count some of that gain as binding.", "method": "Plane-wave PAW DFT, with a dipole correction, a 3×3 k-mesh and 0.15 eV of Gaussian smearing, from which the energies are extrapolated to none. PBEsol (cutoff 510 eV) chose the structures. r²SCAN+rVV10 (510 eV) and RPBE (510 eV) relaxed those again wherever they give a value, with no wider search. All are on r²SCAN+rVV10's lattice. In the DFT code each final energy had a search for lower electronic states with collinear spins, which doesn't try every magnetic order. There is no spin–orbit, zero-point or thermal term, and no vibrations were calculated. The free atom is in each method's lowest state, which needn't be the real atom's.", "search": "The learned potentials PET-MAD-S v1.6.0 and PET-OMat-S v1.0.0 (with D3) and a third one relaxed 470 random, grown and altered starts, and any that split or came within 4.3 Å of its periodic image was dropped. PBEsol at 450 eV on a 2×2 k-mesh shifted off Γ began to relax 18 of their low structures, and went on with 8, of which 2 had the full settings. A potential also chose some of the relaxations' steps, but every structure here ends on DFT's own forces (at most 0.06 eV/Å, or 0.08 in the other relaxed methods).", "definitions": "A cluster is heaped if an atom sits on top of others, or stands over 1.2 Å above one and clearly further from the slab, so an upright one counts. Any other is called flat, and can be tilted, puckered or even three-dimensional. Either may be a saddle. One under which a bond of the slab has parted counts apart, as reacted. Reactions, alloying and defects weren't searched for. But for their difference, the energies are of the lower of flat and heaped, and a positive binding is a gain.", "known_errors": "This method missed our own marks against measurements. In r²SCAN+rVV10, dimers' binding on metals had a median error of 47% (0.09 eV; always guessing the measured median gives 34%), too strong in 6 of 14, with the right sign in 10 of 11 changes over 0.1 eV. Lone atoms' binding, nearly all on metals, had a median error of 26% (0.53 eV; always guessing the measured median gives 15%), too strong in 21 of 26, with the right sign in 48 of 62 changes over 0.1 eV. Whether the flat cluster of six is the lower gave the observed wetting in 50 of 59 pairs, and wrongly said 'wets' in 9 and 'does not wet' in 0, while guessing that metals alone are wetted gets 50. No nitride, silica or passivated face was among these. A search of twice the effort from another seed, on 25 random pairs of this sort, ended over 0.1 eV lower for 8 of 129 structures and as much higher for 1 (by at most 1.2 eV, or 11% of that one's binding against free atoms). It found 6 forms that the first hadn't, and missed 3. With a denser mesh (and a metal one layer thicker) or a wider sheet, the binding per atom of 12 clusters of four against free atoms moved by at most 0.09 eV (2%). Heaped less flat moved by at most 0.11 eV (10% of its mean size), but for one case whose new search missed the lowest heap, by 2.0 eV.", "doubts": ["Bulk Pd is magnetic in r²SCAN+rVV10 and RPBE, which the real metal isn't.", "Some of these results are doubtful; see the notes after them."], "energies_eV": {"heaped less flat, for the whole cluster (positive if flat is lower)": {"PBEsol": 2.59}, "binding per atom, against lone adatoms": {"PBEsol": -0.13}, "binding of the last atom, against a lone adatom": {"PBEsol": 0.31}, "energy per atom over the bulk metal": {"PBEsol": -0.27}, "binding per atom, against free atoms": {"PBEsol": 4.71}, "binding against two clusters, of 2 and 2 atoms": {"PBEsol": 2.2}}, "changes_of_form": ["In r²SCAN+rVV10 the flat cluster fell apart.", "In RPBE the flat cluster fell apart."], "structures_in_PBEsol": {"surface_cell_ang": [[12.1, 0.0], [0.0, 12.1]], "flat": {"shape": "planar", "raised_atoms": 0, "distances_between_neighbours_ang": [2.76, 2.83, 2.85], "each_atom's_nearest_in_the_slab_ang": ["W 2.63, W 2.69, W 2.76, W 2.91", "W 2.67, W 2.72, W 2.72, W 2.82", "N 2.14", "W 2.65, W 2.70, W 2.77, W 2.87"], "heights_over_the_clean_slab's_highest_atom_but_H_ang": [1.5, 1.48, 1.76, 1.49], "largest_move_of_a_slab_atom_but_H_ang": 0.37, "bader_charge_e": -1.67, "atoms'_Hirshfeld_moments_muB": [0.0, 0.0, 0.0, 0.0], "moment_of_the_cell_muB": 0.0, "work_function_eV": 4.32, "binding_within_the_cluster_lifted_off_and_frozen_eV": 3.98, "binding_of_that_frozen_cluster_to_the_slab_eV": 14.88, "distance_to_its_periodic_image_ang": 6.5, "atoms_from_its_middle_ang": ["Pd -0.72 -2.82 -0.06", "Pd 2.13 -0.02 -0.08", "Pd -0.61 0.00 0.20", "Pd -0.79 2.84 -0.07"], "nearest_slab_atoms_ang": ["N -0.80 0.00 -1.93", "W -2.33 -1.63 -1.77", "W 0.86 1.63 -1.75", "W 0.73 -1.50 -1.89", "W -2.24 1.50 -1.91", "W 3.67 -1.46 -1.80", "W 0.69 -4.42 -1.80", "W -2.26 4.45 -1.79", "W 3.73 1.45 -1.88", "W 0.67 4.50 -1.88", "W -2.23 -4.52 -1.88", "N -3.84 3.04 -1.55", "N 2.31 -3.07 -1.57"]}, "heaped": {"shape": "three-dimensional", "raised_atoms": 1, "distances_between_neighbours_ang": [2.58, 2.58, 2.64, 2.72, 2.89, 2.9], "each_atom's_nearest_in_the_slab_ang": ["N 2.15", "N 2.14", "W 2.70, W 2.70, W 2.73, W 2.88", "W 4.08"], "heights_over_the_clean_slab's_highest_atom_but_H_ang": [1.71, 1.71, 1.47, 3.64], "largest_move_of_a_slab_atom_but_H_ang": 0.18, "bader_charge_e": -0.96, "atoms'_Hirshfeld_moments_muB": [0.0, 0.0, 0.0, 0.0], "moment_of_the_cell_muB": 0.0, "work_function_eV": 4.23, "binding_within_the_cluster_lifted_off_and_frozen_eV": 7.32, "binding_of_that_frozen_cluster_to_the_slab_eV": 8.95, "distance_to_its_periodic_image_ang": 9.4, "atoms_from_its_middle_ang": ["Pd -1.60 0.32 -0.42", "Pd 0.33 -1.59 -0.42", "Pd 1.16 1.17 -0.66", "Pd 0.11 0.10 1.50"], "nearest_slab_atoms_ang": ["N 1.36 -1.81 -2.29", "N -1.80 1.36 -2.29", "W -0.23 -0.23 -2.55", "W -3.34 -0.33 -2.36", "W -0.33 -3.34 -2.36", "W -0.14 2.79 -2.38", "W 2.78 -0.15 -2.38", "W 2.76 2.76 -2.45"]}}, "lone_adatom": {"binding_against_the_free_atom_eV": {"PBEsol": 4.84, "r²SCAN+rVV10": 4.81, "RPBE": 3.7}, "in_PBEsol": {"each_atom's_nearest_in_the_slab_ang": ["W 2.70, W 2.70, W 2.77, W 2.78"], "heights_over_the_clean_slab's_highest_atom_but_H_ang": [1.48], "largest_move_of_a_slab_atom_but_H_ang": 0.06, "bader_charge_e": -0.54, "atoms'_Hirshfeld_moments_muB": [0.0], "moment_of_the_cell_muB": 0.0, "work_function_eV": 4.06}}, "free_atom's_unpaired_electrons": {"PBEsol": 0.0, "r²SCAN+rVV10": 0.0, "RPBE": 0.0}, "bulk_metal_cohesive_energy_eV": {"PBEsol": 4.44, "r²SCAN+rVV10": 4.44, "RPBE": 3.09}, "clean_slab_in_PBEsol": {"work_function_eV": 4.0}, "other_runs": "Those of the lone adatom, the clean slab and the other references are in this pair's record of two atoms, and each smaller cluster's in its own.", "notes_on_the_results": {"doubts": ["With 2 and 3 Pd a reacted structure lies lower in PBEsol, so the intact ones that the energies use are only metastable.", "The clean slab is magnetic in r²SCAN+rVV10, which may be an artefact, and the energies there include whatever of that magnetism the metal quenches."]}, "run_times": ["relaxations with a learned potential, and not DFT, 5 runs (100 atoms): 1 to 10 s each on one shared H100.", "search for a cluster's structures on the learned potential PET-MAD-S v1.6.0 (100 atoms): 650 s on 8 vCPUs (Intel Xeon).", "search for a cluster's structures on the learned potential PET-OMat-S v1.0.0 (100 atoms): 418 s on 8 vCPUs (AMD EPYC).", "PBEsol points of a first look at a cluster, in the DFT code, 5 runs (100 atoms): 98 to 330 s each on 8 vCPUs (AMD EPYC 9755, Intel Xeon).", "PBEsol points of a first look at a cluster (first steps chosen on PET-MAD-S v1.6.0, corrected to them), in the DFT code, 5 runs (100 atoms): 122 to 373 s each on 8 vCPUs (AMD EPYC, Intel Xeon).", "PBEsol points of a first look at a cluster (first steps chosen on PET-OMat-S v1.0.0, corrected to them), in the DFT code, 8 runs (100 atoms): 121 to 221 s each on 8 vCPUs (AMD EPYC, AMD EPYC 9755, Intel Xeon).", "PBEsol points that relax a cluster (first steps chosen on PET-MAD-S v1.6.0, corrected to them), in the DFT code, 4 runs (100 atoms): 198 to 479 s each on 8 vCPUs (AMD EPYC 9755, Intel Xeon).", "PBEsol points that relax a cluster (first steps chosen on PET-OMat-S v1.0.0, corrected to them), in the DFT code, 3 runs (100 atoms): 325 to 680 s each on 8 vCPUs (AMD EPYC 9755, Intel Xeon).", "PBEsol points that relax a cluster, with the search for lower states (first steps chosen on PET-MAD-S v1.6.0, corrected to them), in the DFT code (100 atoms): 925 s on 32 vCPUs (AMD EPYC).", "PBEsol points that relax a cluster, with the search for lower states (first steps chosen on PET-OMat-S v1.0.0, corrected to them), in the DFT code (100 atoms): 591 s on 32 vCPUs (AMD EPYC).", "r²SCAN+rVV10 points that relax a cluster, with the search for lower states (first steps chosen on PET-MAD-S v1.6.0, corrected to them), in the DFT code (100 atoms): 3,214 s on 32 vCPUs (AMD EPYC).", "RPBE points that relax a cluster, with the search for lower states (first steps chosen on PET-MAD-S v1.6.0, corrected to them), in the DFT code (100 atoms): 889 s on 32 vCPUs (Intel Xeon).", "PBEsol single points of a cluster lifted off its slab, with the search for lower states, in the DFT code, 2 runs (4 atoms): 89 to 98 s each on 8 vCPUs (AMD EPYC 9755, Intel Xeon).", "r²SCAN+rVV10 points that relax a cluster, with the search for lower states (first steps chosen on PET-OMat-S v1.0.0, corrected to them), in the DFT code (100 atoms): 5,066 s on 32 vCPUs (Intel Xeon).", "RPBE points that relax a cluster, with the search for lower states (first steps chosen on PET-OMat-S v1.0.0, corrected to them), in the DFT code (100 atoms): 613 s on 32 vCPUs (AMD EPYC)."]}